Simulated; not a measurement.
{"material": "P6₃/m Nb₃Te₄(10-10) on P-4m2 InGaP₂(001) [zincblende (100)]", "family": "metals on semiconductors and insulators", "design": {"substrate": "InGaP2", "film": "Nb3Te4", "fit": 1}, "method": "One abrupt interface between two stoichiometric slabs in vacuum, at 0 K, with the film strained to the substrate. Indices are on the axes of each space group's standard setting. Each crystal was relaxed beforehand in r²SCAN+rVV10 in VASP. The learned potential PET-MAD ranked its faces and endings, and with D3 chose the arrangement, and but for magnetic metals and some other magnets set the film's thinning and inner displacements and each slab's far face, which DFT holds as they are. r²SCAN+rVV10 in our DFT code (PAW, 480 eV, dipole correction) relaxed up to 6 Å on each side of the interface, and the same atoms of each slab alone, for up to three pairs of endings. The values are those of the pair with the highest work of separation less the cost of its two cuts, which is the potential's less what the bare slabs gain in DFT. Band edges are those of the unstrained bulk crystals in HSE06, plus any spin–orbit shift from r²SCAN in VASP, lined up by the atoms' potentials in each slab's middle, and followed to the interface along any field there.", "check_against_measurements": {"summary": "The barriers were compared with published measurements on 249 pairs, whatever face was measured and with a pair's two barriers related by its measured gap, and were 0.45 eV off for electrons and 0.53 for holes (root mean square), with the largest misses on wide gaps. Their differences between two substrates under one metal beat predicting none, though for electrons only narrowly without the gaps of over 5 eV, but those between two metals on one substrate didn't: they were 0.44 eV off against 0.38, though 70% of those measured at 0.2 eV or more had the right sign. The works were compared with those of 62 pairs, mostly from liquid drops on ceramics or glass and then raised by 28% (the median by which the solid metals' calculated surface energies exceed their liquids' measured surface tensions), and were 0.76 J/m² too high on average, most of all on nitrides, SiC and diamond, and their differences were worse than predicting none (1.04 against 0.54 J/m²). The dipole is unchecked. Where two metals' barriers were calculated to differ by 0.65 eV or more, the measured difference was typically a third of that, so a ranking of metals is the calculation's, and may not hold in real contacts. The 25 electron barriers that were calculated at 0.6 eV or less, with 1.5 eV or more for holes, were 0.5 eV too low on average. About a fifth of the library was added after this comparison: most of its magnets, ordered alloys and semimetals, every crystal of over 24 atoms, and those with Pr, Nd or a noble gas. Eleven electron barriers with those metals, seven of them Cr's, were then 0.77 eV off, or 0.43 without Cr on BN, which was 2.2 eV too low. Three more were stopped unfinished.", "properties": {"electron barrier": {"bar": "missed, with an error in a change of substrate of 0.63 eV, against a bar of 0.40 and 1.31 for predicting no change", "least_change_taken_as_resolved": "0.65 eV"}, "hole barrier": {"bar": "missed, with an error in a change of substrate of 0.80 eV, against a bar of 0.40 and 1.71 for predicting no change", "least_change_taken_as_resolved": "0.8 eV"}}, "failed": {"a barrier's change between two metals on one substrate": "an error of 0.44 eV, against a bar of 0.40 and 0.38 for predicting no change", "work of separation": "an error in a change of 1.04 J/m², against a bar of 0.45 and 0.54 for predicting no change"}}, "warnings": ["Under this face, InGaP₂'s ordered cell has planes with unlike shares of In and Ga, where a random alloy's are alike. So its bare levels and the values belong to this ordering and ending, and needn't be the alloy's.", "InGaP₂ is a small ordered cell, which stands for a crystal whose mixed atoms are usually disordered. Its gap and band edges may differ from a random one's by a few tenths of an eV.", "Nothing tests how far the two crystals would react in time, or whether this interface could be grown. Other faces, endings or oxygen contents can give very different values."], "caution": "Some of these results are doubtful; see the notes after them.", "substrate": {"formula": "InGaP2", "space_group": "P-4m2", "lattice_lengths_A": [3.985, 3.985, 5.709], "face": "(001)", "cells_in_the_ending": 2, "outer_planes_before_relaxing": "In, P₂ at 1.5 Å, Ga₂ at 2.9 Å", "on_the_relaxed_bare_face": "each element's outermost atom lies at a depth of 0.0 Å for In, 0.3 Å for P and 1.7 Å for Ga", "hse06_gap_eV": 1.78, "r2scan_rvv10_gap_without_spin_orbit_coupling_eV": 1.39, "spin_orbit_coupling_included": true, "bare_ionisation_energy_eV": 4.9, "bare_electron_affinity_eV": 3.12}, "film": {"formula": "Nb3Te4", "space_group": "P6_3/m", "lattice_lengths_A": [10.752, 10.752, 3.648], "face": "(10-10)", "cells_in_the_ending": 1, "outer_planes_before_relaxing": "Nb, Te at 0.3 Å, Te at 1.5 Å, Nb at 1.9 Å", "on_the_relaxed_bare_face": "each element's outermost atom lies at a depth of 0.0 Å for Nb and 0.0 Å for Te", "note": "The lattice lengths are the unstrained crystal's, and the bare levels the strained film's.", "bare_work_function_eV": 3.8}, "fit": "3 cells of Nb₃Te₄(10-10) on 8 of InGaP₂(001), with [0001] along [110], in 127.0 Å² and 212 atoms; the film is strained by +4.8% and +3.0% in the plane and −3.5% along its normal", "values": {"electron_barrier_eV": 1.2, "hole_barrier_eV": 0.58, "work_of_separation_J_per_m2": 1.04, "shortest_distance_across_A": 2.58, "interface_dipole_eV": -0.53}, "standard_errors": {"work_of_separation_J_per_m2": 0.06, "electron_barrier_eV": 0.04, "hole_barrier_eV": 0.04, "interface_dipole_eV": 0.25, "shortest_distance_across_A": 0.05}, "definitions": {"electron_barrier_eV": "The substrate's conduction edge less the Fermi level.", "hole_barrier_eV": "The Fermi level less the substrate's valence edge.", "work_of_separation_J_per_m2": "The energy to part the interface into two relaxed slabs, with the film still strained.", "shortest_distance_across_A": "The shortest distance between an atom of the substrate and one of the film.", "interface_dipole_eV": "How far joining raises the film's levels against the substrate's, from where a common vacuum level puts them.", "standard_errors": "Rough allowances for tied endings, a field in a slab, charge in r²SCAN's bands or a semimetal's gap on the k-mesh. They aren't statistical, and leave out the method's own error."}, "search": ["the learned potential PET-MAD, with D3's dispersion, relaxed 64 placings of 4 pairs of endings, and has a work of separation of 1.09 J/m² for this one", "InGaP₂(001) is made neutral by a partly filled outer plane, and ends, before relaxing and in 2 cells of its face, in In, P₂ at 1.5 Å, Ga₂ at 2.9 Å", "Nb₃Te₄ ends, before relaxing and in one cell of its face, in Nb, Te at 0.3 Å, Te at 1.5 Å, Nb at 1.9 Å", "InGaP₂'s indices are on its ordered cell's axes, and its (001) is the (100) face of its parent zincblende"], "other_endings": ["in the same DFT with InGaP₂ ending in Ga, P₂ at 1.3 Å, In₂ at 2.9 Å, which ranks 0.04 J/m² behind: electron barrier 1.28 eV, hole barrier 0.50 eV, dipole −1.03 eV and work of separation 0.92 J/m², with a bare ionisation energy of 5.33 eV for InGaP₂ and Nb–P nearest across (its joined cell's furthest atom, of Ga, moved 1.07 Å)", "in the same DFT with Nb₃Te₄ ending in Te, Te₂ at 0.6 Å, Nb at 1.1 Å, Nb₂ at 2.1 Å, which ranks 0.64 J/m² behind: electron barrier 1.61 eV, hole barrier 0.17 eV, dipole +0.12 eV and work of separation 0.40 J/m², with a bare work function of 4.86 eV for Nb₃Te₄ and Te–In nearest across (its joined cell's furthest atom, of In, moved 1.00 Å; less sure, for charge in r²SCAN's own bands)", "another pair of endings ties with the first, in this ranking or in the potential's alone, so its values could have come first"], "bonding": "shortest distance across 2.58 Å (Nb–P, the film's atom first); contacts within 1.17 times their covalent radii and 0.7 Å of both atoms' shortest: Nb–P 4.7 per nm² at 2.58–2.91 Å, Te–In 3.9 per nm² at 2.81–3.20 Å, Nb–In 2.4 per nm² at 2.86–3.35 Å", "structure": {"cell_A": [[7.969, 7.969, 0.0], [-7.969, 7.969, 0.0], [0.0, 0.0, 53.76]], "symbols": "In P P Ga Ga P P In In P P Ga Ga P P In In P P Ga Ga P P In In P P Ga Ga P P In In P P Ga Ga P P In In P P Ga Ga P P In In P P Ga Ga P P In In P P Ga Ga P P In In P P Ga Ga P P In In P P Ga Ga P P In In P P Ga Ga P P In In P P Ga Ga P P In In P P Ga Ga P P In In P P Ga Ga P P In In P P Ga Ga P P In In P P Ga Ga P P In Te Te Te Nb Nb Nb Nb Te Te Te Nb Te Te Nb Te Te Te Nb Nb Nb Nb Te Te Te Nb Te Te Nb Te Te Te Nb Nb Nb Nb Te Te Te Nb Te Te Nb Te Te Te Nb Nb Nb Nb Te Te Te Nb Te Te Nb Te Te Te Nb Nb Nb Nb Te Te Te Nb Te Te Nb Te Te Te Nb Nb Nb Nb Te Te Te Nb Te Te Nb", "substrate_atoms": 128, "positions_from_the_learned_potential_A": [[-0.01, 0.01, 7.45], [-0.0, 5.62, 7.79], [-0.0, 2.36, 7.79], [-2.0, 5.98, 9.18], [5.97, 9.96, 9.18], [2.01, 3.98, 10.51], [-2.01, 3.98, 10.51], [0.0, 0.0, 12.06], [0.0, 3.98, 12.06], [0.0, 5.98, 13.61], [0.0, 1.99, 13.61], [-1.99, 5.98, 14.91], [-1.99, 1.99, 14.91], [1.99, 3.98, 16.22], [-1.99, 3.98, 16.22], [0.0, 0.0, 17.77], [0.0, 3.98, 17.77], [0.0, 5.98, 19.32], [0.0, 1.99, 19.32], [-1.99, 5.98, 20.62], [-1.99, 1.99, 20.62], [1.99, 3.98, 21.93], [-1.99, 3.98, 21.93], [0.0, 0.0, 23.48], [0.0, 3.98, 23.48], [0.05, 5.95, 25.0], [-0.05, 2.0, 25.04], [-1.91, 5.85, 26.31], [-2.08, 2.11, 26.36], [2.09, 4.04, 27.71], [-2.36, 4.01, 27.73], [-0.17, 3.14, 28.53], [-3.99, 3.99, 7.45], [-3.99, 9.61, 7.79], [-3.99, 6.35, 7.79], [1.99, 1.99, 9.18], [1.99, 13.95, 9.18], [-1.98, 7.97, 10.51], [-5.99, 7.97, 10.51], [-3.98, 3.98, 12.06], [-3.98, 7.97, 12.06], [-3.98, 9.96, 13.61], [-3.98, 5.98, 13.61], [1.99, 1.99, 14.91], [-5.98, 5.98, 14.91], [-1.99, 7.97, 16.22], [-5.98, 7.97, 16.22], [-3.98, 3.98, 17.77], [-3.98, 7.97, 17.77], [-3.98, 9.96, 19.32], [-3.98, 5.98, 19.32], [1.99, 1.99, 20.62], [-5.98, 5.98, 20.62], [-1.99, 7.97, 21.93], [-5.98, 7.97, 21.93], [-3.98, 3.98, 23.48], [-3.98, 7.97, 23.48], [-3.95, 9.96, 25.03], [-3.96, 5.99, 25.01], [2.0, 2.1, 26.28], [1.98, 13.87, 26.28], [-1.55, 7.82, 27.67], [-6.26, 8.04, 27.51], [-3.92, 7.76, 28.16], [3.98, 3.99, 7.45], [3.98, 9.61, 7.79], [3.98, 6.35, 7.79], [1.99, 9.96, 9.18], [1.99, 5.98, 9.18], [5.99, 7.97, 10.51], [1.98, 7.97, 10.51], [3.98, 3.98, 12.06], [3.98, 7.97, 12.06], [3.98, 9.96, 13.61], [3.98, 5.98, 13.61], [1.99, 9.96, 14.91], [1.99, 5.98, 14.91], [5.98, 7.97, 16.22], [1.99, 7.97, 16.22], [3.98, 3.98, 17.77], [3.98, 7.97, 17.77], [3.98, 9.96, 19.32], [3.98, 5.98, 19.32], [1.99, 9.96, 20.62], [1.99, 5.98, 20.62], [5.98, 7.97, 21.93], [1.99, 7.97, 21.93], [3.98, 3.98, 23.48], [3.98, 7.97, 23.48], [3.99, 9.93, 25.0], [3.96, 6.02, 25.06], [2.06, 9.95, 26.36], [1.96, 6.07, 26.41], [6.45, 7.94, 27.88], [1.7, 8.05, 27.75], [3.91, 7.64, 28.66], [-0.01, 7.98, 7.45], [-0.0, 13.59, 7.79], [-0.0, 10.33, 7.79], [5.97, 5.98, 9.18], [-2.0, 9.96, 9.18], [2.01, 11.95, 10.51], [-2.01, 11.95, 10.51], [0.0, 7.97, 12.06], [0.0, 11.95, 12.06], [-0.0, 13.95, 13.61], [-0.0, 9.96, 13.61], [5.98, 5.98, 14.91], [-1.99, 9.96, 14.91], [1.99, 11.95, 16.22], [-1.99, 11.95, 16.22], [0.0, 7.97, 17.77], [0.0, 11.95, 17.77], [-0.0, 13.95, 19.32], [-0.0, 9.96, 19.32], [5.98, 5.98, 20.62], [-1.99, 9.96, 20.62], [1.99, 11.95, 21.93], [-1.99, 11.95, 21.93], [0.0, 7.97, 23.48], [0.0, 11.95, 23.48], [-0.06, 13.92, 25.05], [0.02, 9.98, 25.04], [5.92, 6.03, 26.39], [-1.97, 9.76, 26.33], [2.29, 11.96, 27.67], [-2.57, 12.06, 27.81], [-0.12, 11.9, 27.98], [3.89, 8.17, 46.31], [-0.34, 15.05, 46.0], [2.52, 12.2, 45.97], [-0.19, 12.25, 45.2], [4.83, 9.89, 44.36], [5.25, 6.81, 44.3], [1.97, 12.75, 43.28], [-0.79, 12.86, 42.63], [2.3, 9.76, 42.94], [6.12, 8.59, 42.33], [4.23, 10.49, 40.84], [2.28, 12.45, 40.42], [3.89, 8.16, 39.33], [1.95, 10.13, 38.9], [0.02, 12.08, 37.45], [3.77, 10.95, 36.81], [6.86, 7.89, 36.91], [4.08, 8.0, 36.41], [0.96, 13.79, 35.46], [1.24, 10.8, 35.3], [6.08, 8.62, 34.3], [3.3, 8.75, 33.85], [-1.62, 13.69, 34.04], [2.19, 12.52, 33.34], [0.02, 14.6, 31.91], [6.06, 8.55, 31.3], [-0.11, 12.13, 30.79], [5.98, 6.08, 29.82], [1.23, 5.52, 46.31], [-2.99, 12.4, 46.0], [-0.14, 9.54, 45.97], [-2.84, 9.6, 45.2], [2.17, 7.24, 44.36], [2.59, 4.16, 44.3], [-0.69, 10.09, 43.28], [-3.45, 10.2, 42.63], [-0.35, 7.1, 42.94], [3.47, 5.94, 42.33], [1.57, 7.83, 40.84], [-0.37, 9.79, 40.42], [1.23, 5.51, 39.33], [-0.71, 7.47, 38.9], [-2.63, 9.43, 37.45], [1.11, 8.29, 36.81], [4.2, 5.24, 36.91], [1.42, 5.34, 36.41], [-1.7, 11.14, 35.46], [-1.42, 8.14, 35.3], [3.44, 5.98, 34.32], [0.67, 6.06, 33.82], [-4.27, 11.01, 34.05], [-0.49, 9.85, 33.33], [-2.52, 11.89, 32.06], [3.57, 5.83, 31.31], [-2.66, 9.56, 30.48], [-4.33, 11.59, 29.75], [-1.43, 2.86, 46.31], [-5.65, 9.74, 46.0], [-2.79, 6.89, 45.97], [-5.5, 6.94, 45.2], [-0.48, 4.58, 44.36], [-0.07, 1.5, 44.3], [-3.34, 7.44, 43.28], [-6.11, 7.54, 42.63], [-3.01, 4.45, 42.94], [0.81, 3.28, 42.33], [-1.08, 5.18, 40.84], [-3.03, 7.13, 40.42], [-1.43, 2.85, 39.33], [-3.37, 4.81, 38.9], [-5.29, 6.77, 37.45], [-1.54, 5.63, 36.81], [1.54, 2.58, 36.91], [-1.24, 2.69, 36.41], [-4.36, 8.48, 35.46], [-4.08, 5.49, 35.3], [0.78, 3.3, 34.32], [-1.98, 3.42, 33.82], [-6.89, 8.36, 33.93], [-3.12, 7.21, 33.32], [-4.97, 9.26, 31.95], [1.1, 3.02, 31.17], [-5.49, 6.87, 30.58], [0.34, 0.45, 29.66]], "relaxed_positions_A": [[-0.01, 0.01, 7.45], [-0.0, 5.62, 7.79], [-0.0, 2.36, 7.79], [-2.0, 5.98, 9.18], [5.97, 9.96, 9.18], [2.01, 3.98, 10.51], [-2.01, 3.98, 10.51], [0.0, 0.0, 12.06], [0.0, 3.98, 12.06], [0.0, 5.98, 13.61], [0.0, 1.99, 13.61], [-1.99, 5.98, 14.91], [-1.99, 1.99, 14.91], [1.99, 3.98, 16.22], [-1.99, 3.98, 16.22], [0.0, 0.0, 17.77], [0.0, 3.98, 17.77], [0.0, 5.98, 19.32], [0.0, 1.99, 19.32], [-1.99, 5.98, 20.62], [-1.99, 1.99, 20.62], [1.99, 3.98, 21.93], [-1.99, 3.98, 21.93], [0.0, 0.0, 23.48], [0.0, 3.98, 23.48], [0.05, 5.96, 25.0], [-0.08, 2.0, 25.04], [-1.91, 5.86, 26.32], [-2.1, 2.08, 26.38], [2.06, 4.02, 27.7], [-2.38, 4.0, 27.75], [-0.19, 3.18, 28.54], [-3.99, 3.99, 7.45], [-3.99, 9.61, 7.79], [-3.99, 6.35, 7.79], [1.99, 1.99, 9.18], [1.99, 13.95, 9.18], [-1.98, 7.97, 10.51], [-5.99, 7.97, 10.51], [-3.98, 3.98, 12.06], [-3.98, 7.97, 12.06], [-3.98, 9.96, 13.61], [-3.98, 5.98, 13.61], [1.99, 1.99, 14.91], [-5.98, 5.98, 14.91], [-1.99, 7.97, 16.22], [-5.98, 7.97, 16.22], [-3.98, 3.98, 17.77], [-3.98, 7.97, 17.77], [-3.98, 9.96, 19.32], [-3.98, 5.98, 19.32], [1.99, 1.99, 20.62], [-5.98, 5.98, 20.62], [-1.99, 7.97, 21.93], [-5.98, 7.97, 21.93], [-3.98, 3.98, 23.48], [-3.98, 7.97, 23.48], [-3.95, 9.96, 25.03], [-3.95, 5.99, 25.01], [1.98, 2.09, 26.25], [2.0, 13.84, 26.28], [-1.55, 7.83, 27.66], [-6.24, 8.04, 27.49], [-3.91, 7.76, 28.2], [3.98, 3.99, 7.45], [3.98, 9.61, 7.79], [3.98, 6.35, 7.79], [1.99, 9.96, 9.18], [1.99, 5.98, 9.18], [5.99, 7.97, 10.51], [1.98, 7.97, 10.51], [3.98, 3.98, 12.06], [3.98, 7.97, 12.06], [3.98, 9.96, 13.61], [3.98, 5.98, 13.61], [1.99, 9.96, 14.91], [1.99, 5.98, 14.91], [5.98, 7.97, 16.22], [1.99, 7.97, 16.22], [3.98, 3.98, 17.77], [3.98, 7.97, 17.77], [3.98, 9.96, 19.32], [3.98, 5.98, 19.32], [1.99, 9.96, 20.62], [1.99, 5.98, 20.62], [5.98, 7.97, 21.93], [1.99, 7.97, 21.93], [3.98, 3.98, 23.48], [3.98, 7.97, 23.48], [3.97, 9.93, 25.0], [3.98, 6.02, 25.07], [2.05, 9.96, 26.37], [1.97, 6.07, 26.42], [6.49, 8.0, 27.9], [1.73, 8.05, 27.78], [3.98, 7.67, 28.62], [-0.01, 7.98, 7.45], [-0.0, 13.59, 7.79], [-0.0, 10.33, 7.79], [5.97, 5.98, 9.18], [-2.0, 9.96, 9.18], [2.01, 11.95, 10.51], [-2.01, 11.95, 10.51], [0.0, 7.97, 12.06], [0.0, 11.95, 12.06], [0.0, 13.95, 13.61], [0.0, 9.96, 13.61], [5.98, 5.98, 14.91], [-1.99, 9.96, 14.91], [1.99, 11.95, 16.22], [-1.99, 11.95, 16.22], [0.0, 7.97, 17.77], [0.0, 11.95, 17.77], [0.0, 13.95, 19.32], [0.0, 9.96, 19.32], [5.98, 5.98, 20.62], [-1.99, 9.96, 20.62], [1.99, 11.95, 21.93], [-1.99, 11.95, 21.93], [0.0, 7.97, 23.48], [0.0, 11.95, 23.48], [-0.04, 13.92, 25.05], [0.02, 9.98, 25.04], [5.95, 6.02, 26.42], [-1.97, 9.77, 26.34], [2.28, 11.95, 27.7], [-2.58, 12.04, 27.85], [-0.13, 11.9, 28.02], [3.87, 8.2, 46.34], [-0.35, 15.08, 46.04], [2.51, 12.22, 46.01], [-0.2, 12.28, 45.24], [4.82, 9.92, 44.39], [5.23, 6.84, 44.34], [1.96, 12.77, 43.32], [-0.8, 12.88, 42.66], [2.29, 9.78, 42.97], [6.11, 8.62, 42.36], [4.22, 10.51, 40.88], [2.27, 12.47, 40.45], [3.87, 8.19, 39.36], [1.93, 10.15, 38.94], [0.01, 12.11, 37.48], [3.76, 10.97, 36.85], [6.84, 7.92, 36.94], [4.06, 8.02, 36.45], [0.95, 13.82, 35.49], [1.22, 10.82, 35.34], [6.08, 8.66, 34.35], [3.31, 8.77, 33.87], [-1.61, 13.71, 33.99], [2.2, 12.52, 33.38], [0.07, 14.59, 31.84], [6.13, 8.59, 31.33], [-0.09, 12.08, 30.82], [6.05, 6.1, 29.83], [1.22, 5.54, 46.34], [-3.0, 12.42, 46.04], [-0.15, 9.57, 46.01], [-2.85, 9.62, 45.24], [2.16, 7.26, 44.39], [2.58, 4.18, 44.34], [-0.7, 10.12, 43.32], [-3.46, 10.22, 42.66], [-0.37, 7.13, 42.97], [3.45, 5.96, 42.36], [1.56, 7.86, 40.88], [-0.38, 9.81, 40.45], [1.22, 5.53, 39.36], [-0.72, 7.49, 38.94], [-2.64, 9.45, 37.48], [1.1, 8.31, 36.85], [4.19, 5.26, 36.94], [1.41, 5.37, 36.45], [-1.71, 11.16, 35.49], [-1.43, 8.17, 35.34], [3.44, 6.01, 34.36], [0.67, 6.08, 33.84], [-4.27, 11.01, 34.02], [-0.49, 9.86, 33.37], [-2.55, 11.89, 31.99], [3.57, 5.85, 31.22], [-2.57, 9.55, 30.48], [-4.39, 11.5, 29.79], [-1.44, 2.88, 46.34], [-5.66, 9.76, 46.04], [-2.8, 6.91, 46.01], [-5.51, 6.96, 45.24], [-0.5, 4.6, 44.39], [-0.08, 1.52, 44.34], [-3.36, 7.46, 43.32], [-6.12, 7.57, 42.66], [-3.02, 4.47, 42.97], [0.8, 3.3, 42.36], [-1.1, 5.2, 40.88], [-3.04, 7.16, 40.45], [-1.44, 2.87, 39.36], [-3.38, 4.84, 38.94], [-5.3, 6.79, 37.48], [-1.56, 5.66, 36.85], [1.53, 2.6, 36.94], [-1.25, 2.71, 36.45], [-4.37, 8.5, 35.49], [-4.09, 5.51, 35.34], [0.74, 3.32, 34.37], [-2.01, 3.46, 33.86], [-6.89, 8.38, 33.92], [-3.13, 7.24, 33.35], [-4.93, 9.26, 31.87], [1.09, 3.06, 31.19], [-5.4, 6.83, 30.59], [0.45, 0.47, 29.69]], "largest_force_eV_per_A": 0.041}, "notes_on_the_results": {"known_limit": "Against measurements of liquid metals on crystals with a gap, this method's works of separation did worse than predicting no change. They are those of ideal, clean faces, and can be many times the measured ones, above all on diamond, SiC and nitrides. ", "warnings": ["InGaP₂'s bare levels, and so the dipole, are those of its partly filled plane, and may be far from a real surface's. So may the line-up, where the crystals hardly bond."]}, "run_times": ["structure search with the learned potential PET-MAD and D3 (212 atoms): 530 s on 16 vCPUs (AMD EPYC).", "r²SCAN+rVV10 potentials and edges of a bulk crystal in our DFT code (4 atoms): 5 s on 16 vCPUs (AMD EPYC).", "HSE06 band edges of a bulk crystal in our DFT code (4 atoms): 8 s on 16 vCPUs (AMD EPYC).", "r²SCAN+rVV10 relaxation of a slab in our DFT code, 7 runs (84 to 212 atoms): 88 to 1,453 s each on 16 vCPUs (AMD EPYC, Intel Xeon).", "r²SCAN+rVV10 single point of a slab in our DFT code, 3 runs (212 atoms): 435 to 505 s each on 60 vCPUs (Intel Xeon).", "r²SCAN+rVV10 single point of a slab in our DFT code, 4 runs (84 to 128 atoms): 132 to 463 s each on 16 vCPUs (Intel Xeon)."]}